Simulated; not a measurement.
{"formula": "Sr6Sc2Al4O15", "space_group": "C2", "property": "infrared spectrum", "method": {"name": "r²SCAN, from the harmonic vibrations at Γ and the Born charges", "program": "dft", "known_error": "In our tests of r²SCAN on 200 measured infrared and Raman lines of 41 crystals, half of the frequencies were within 1.6% and nine in ten within 7%, soft ones worst, but no intensity was compared with a measurement."}, "notes": ["By symmetry, the optical modes are 38A + 40B, seen in both Raman and infrared spectra.", "Only a few kinds of bond are examined in naming a mode's motion, so it may also stretch others.", "The lines are at their harmonic, transverse frequencies. Stability away from Γ wasn't calculated. Intensities are areas, averaged over directions and for a mole of the formula as it's written. A relative one has the largest as 100. Brackets give the direction of the field that is absorbed. Only the main shares of the kinetic energy are given.", "The remaining notes are on the crystal's structure and ground state.", "The gap in r²SCAN is typically 20 to 30% too narrow, by our tests."], "caution": "Some of these results are doubtful; see the notes after them.", "values": {"infrared_active_lines": 78, "strongest_line_cm-1": 328, "its_intensity_km_per_mol": 1659, "total_intensity_km_per_mol": 19904, "highest_polar_longitudinal_frequency_cm-1": 962, "lines": [{"frequency_cm-1": 74, "symmetry": "B (⊥ b)", "relative_intensity": 2, "raman_active": true, "kinetic_energy": "Sr 89%"}, {"frequency_cm-1": 74, "symmetry": "A (∥ b)", "relative_intensity": 4, "raman_active": true, "kinetic_energy": "Sr 90%"}, {"frequency_cm-1": 85, "symmetry": "B (⊥ b)", "relative_intensity": 4, "raman_active": true, "kinetic_energy": "Sr 78%, O 20%"}, {"frequency_cm-1": 91, "symmetry": "A (∥ b)", "relative_intensity": 1, "raman_active": true, "kinetic_energy": "Sr 84%"}, {"frequency_cm-1": 93, "symmetry": "B (⊥ b)", "relative_intensity": 3, "raman_active": true, "kinetic_energy": "Sr 76%, O 20%"}, {"frequency_cm-1": 99, "symmetry": "B (⊥ b)", "relative_intensity": 0, "raman_active": true, "kinetic_energy": "Sr 66%, O 31%"}, {"frequency_cm-1": 103, "symmetry": "A (∥ b)", "relative_intensity": 0, "raman_active": true, "kinetic_energy": "Sr 82%"}, {"frequency_cm-1": 107, "symmetry": "B (⊥ b)", "relative_intensity": 8, "raman_active": true, "kinetic_energy": "Sr 69%, O 25%"}, {"frequency_cm-1": 110, "symmetry": "A (∥ b)", "relative_intensity": 10, "raman_active": true, "kinetic_energy": "Sr 90%"}, {"frequency_cm-1": 112, "symmetry": "A (∥ b)", "relative_intensity": 9, "raman_active": true, "kinetic_energy": "Sr 73%, O 23%"}, {"frequency_cm-1": 119, "symmetry": "B (⊥ b)", "relative_intensity": 2, "raman_active": true, "kinetic_energy": "Sr 69%, O 29%"}, {"frequency_cm-1": 131, "symmetry": "A (∥ b)", "relative_intensity": 0, "raman_active": true, "kinetic_energy": "Sr 61%, O 34%"}, {"frequency_cm-1": 143, "symmetry": "B (⊥ b)", "relative_intensity": 0, "raman_active": true, "kinetic_energy": "Sr 50%, O 46%"}, {"frequency_cm-1": 143, "symmetry": "A (∥ b)", "relative_intensity": 16, "raman_active": true, "kinetic_energy": "Sr 53%, O 38%"}, {"frequency_cm-1": 149, "symmetry": "A (∥ b)", "relative_intensity": 33, "raman_active": true, "kinetic_energy": "Sr 54%, O 36%"}, {"frequency_cm-1": 149, "symmetry": "B (⊥ b)", "relative_intensity": 4, "raman_active": true, "kinetic_energy": "Sr 64%, O 24%"}, {"frequency_cm-1": 158, "symmetry": "A (∥ b)", "relative_intensity": 0, "raman_active": true, "kinetic_energy": "O 52%, Sr 45%"}, {"frequency_cm-1": 159, "symmetry": "B (⊥ b)", "relative_intensity": 17, "raman_active": true, "kinetic_energy": "Sr 58%, O 36%"}, {"frequency_cm-1": 172, "symmetry": "A (∥ b)", "relative_intensity": 2, "raman_active": true, "kinetic_energy": "O 63%, Sr 23%"}, {"frequency_cm-1": 173, "symmetry": "B (⊥ b)", "relative_intensity": 13, "raman_active": true, "kinetic_energy": "O 51%, Sr 29%"}, {"frequency_cm-1": 175, "symmetry": "B (⊥ b)", "relative_intensity": 61, "raman_active": true, "kinetic_energy": "Sr 52%, O 38%"}, {"frequency_cm-1": 181, "symmetry": "B (⊥ b)", "relative_intensity": 3, "raman_active": true, "kinetic_energy": "O 62%, Sr 33%"}, {"frequency_cm-1": 186, "symmetry": "A (∥ b)", "relative_intensity": 0, "raman_active": true, "kinetic_energy": "O 60%, Sr 35%"}, {"frequency_cm-1": 187, "symmetry": "B (⊥ b)", "relative_intensity": 30, "raman_active": true, "kinetic_energy": "O 48%, Sr 28%"}, {"frequency_cm-1": 190, "symmetry": "A (∥ b)", "relative_intensity": 0, "raman_active": true, "kinetic_energy": "O 66%"}, {"frequency_cm-1": 203, "symmetry": "A (∥ b)", "relative_intensity": 2, "raman_active": true, "kinetic_energy": "O 72%"}, {"frequency_cm-1": 207, "symmetry": "B (⊥ b)", "relative_intensity": 0, "raman_active": true, "kinetic_energy": "O 59%, Sr 31%"}, {"frequency_cm-1": 208, "symmetry": "B (⊥ b)", "relative_intensity": 2, "raman_active": true, "kinetic_energy": "O 75%"}, {"frequency_cm-1": 219, "symmetry": "A (∥ b)", "relative_intensity": 8, "raman_active": true, "kinetic_energy": "O 73%"}, {"frequency_cm-1": 227, "symmetry": "B (⊥ b)", "relative_intensity": 9, "raman_active": true, "kinetic_energy": "O 42%, Sr 36%, Al 20%"}, {"frequency_cm-1": 229, "symmetry": "A (∥ b)", "relative_intensity": 2, "raman_active": true, "kinetic_energy": "Sc 42%, O 39%, Al 16%"}, {"frequency_cm-1": 234, "symmetry": "B (⊥ b)", "relative_intensity": 9, "raman_active": true, "kinetic_energy": "O 71%, Sr 16%"}, {"frequency_cm-1": 243, "symmetry": "A (∥ b)", "relative_intensity": 0, "raman_active": true, "kinetic_energy": "O 85%", "motion": "turns AlO₄ groups"}, {"frequency_cm-1": 248, "symmetry": "B (⊥ b)", "relative_intensity": 14, "raman_active": true, "kinetic_energy": "O 75%, Al 19%"}, {"frequency_cm-1": 260, "symmetry": "A (∥ b)", "relative_intensity": 0, "raman_active": true, "kinetic_energy": "O 73%, Sc 18%"}, {"frequency_cm-1": 267, "symmetry": "B (⊥ b)", "relative_intensity": 60, "raman_active": true, "kinetic_energy": "O 46%, Sc 44%", "motion": "stretches Sc–O"}, {"frequency_cm-1": 286, "symmetry": "A (∥ b)", "relative_intensity": 0, "raman_active": true, "kinetic_energy": "O 67%, Al 20%", "motion": "shifts AlO₄ groups"}, {"frequency_cm-1": 297, "symmetry": "B (⊥ b)", "relative_intensity": 8, "raman_active": true, "kinetic_energy": "O 51%, Sc 39%"}, {"frequency_cm-1": 300, "symmetry": "B (⊥ b)", "relative_intensity": 16, "raman_active": true, "kinetic_energy": "O 71%, Sc 17%"}, {"frequency_cm-1": 304, "symmetry": "A (∥ b)", "relative_intensity": 0, "raman_active": true, "kinetic_energy": "O 77%"}, {"frequency_cm-1": 308, "symmetry": "A (∥ b)", "relative_intensity": 0, "raman_active": true, "kinetic_energy": "O 91%", "motion": "bends AlO₄ groups"}, {"frequency_cm-1": 322, "symmetry": "B (⊥ b)", "relative_intensity": 0, "raman_active": true, "kinetic_energy": "O 84%", "motion": "bends Al₂O₇ groups"}, {"frequency_cm-1": 328, "symmetry": "A (∥ b)", "relative_intensity": 100, "raman_active": true, "kinetic_energy": "Sc 58%, O 37%"}, {"frequency_cm-1": 328, "symmetry": "B (⊥ b)", "relative_intensity": 21, "raman_active": true, "kinetic_energy": "O 70%, Sc 17%"}, {"frequency_cm-1": 337, "symmetry": "A (∥ b)", "relative_intensity": 2, "raman_active": true, "kinetic_energy": "O 83%"}, {"frequency_cm-1": 363, "symmetry": "A (∥ b)", "relative_intensity": 1, "raman_active": true, "kinetic_energy": "O 95%", "motion": "bends Al₂O₇ groups"}, {"frequency_cm-1": 365, "symmetry": "B (⊥ b)", "relative_intensity": 39, "raman_active": true, "kinetic_energy": "O 79%, Sc 15%"}, {"frequency_cm-1": 365, "symmetry": "A (∥ b)", "relative_intensity": 0, "raman_active": true, "kinetic_energy": "O 73%, Al 21%", "motion": "bends Al₂O₇ groups"}, {"frequency_cm-1": 373, "symmetry": "B (⊥ b)", "relative_intensity": 1, "raman_active": true, "kinetic_energy": "O 97%", "motion": "bends AlO₄ groups"}, {"frequency_cm-1": 380, "symmetry": "B (⊥ b)", "relative_intensity": 38, "raman_active": true, "kinetic_energy": "O 54%, Sc 25%, Al 18%"}, {"frequency_cm-1": 388, "symmetry": "A (∥ b)", "relative_intensity": 0, "raman_active": true, "kinetic_energy": "O 60%, Sc 25%"}, {"frequency_cm-1": 405, "symmetry": "B (⊥ b)", "relative_intensity": 65, "raman_active": true, "kinetic_energy": "O 57%, Al 29%", "motion": "bends Al₂O₇ groups"}, {"frequency_cm-1": 418, "symmetry": "A (∥ b)", "relative_intensity": 5, "raman_active": true, "kinetic_energy": "O 53%, Al 39%", "motion": "bends Al₂O₇ groups"}, {"frequency_cm-1": 433, "symmetry": "B (⊥ b)", "relative_intensity": 14, "raman_active": true, "kinetic_energy": "O 57%, Al 39%"}, {"frequency_cm-1": 442, "symmetry": "B (⊥ b)", "relative_intensity": 3, "raman_active": true, "kinetic_energy": "O 57%, Al 39%", "motion": "bends Al₂O₇ groups"}, {"frequency_cm-1": 447, "symmetry": "B (⊥ b)", "relative_intensity": 15, "raman_active": true, "kinetic_energy": "O 49%, Al 42%", "motion": "bends AlO₄ groups"}, {"frequency_cm-1": 455, "symmetry": "A (∥ b)", "relative_intensity": 5, "raman_active": true, "kinetic_energy": "O 47%, Al 46%", "motion": "bends AlO₄ groups"}, {"frequency_cm-1": 465, "symmetry": "A (∥ b)", "relative_intensity": 0, "raman_active": true, "kinetic_energy": "O 60%, Al 30%", "motion": "bends Al₂O₇ groups"}, {"frequency_cm-1": 470, "symmetry": "B (⊥ b)", "relative_intensity": 0, "raman_active": true, "kinetic_energy": "O 46%, Al 34%, Sc 16%", "motion": "bends AlO₄ groups"}, {"frequency_cm-1": 481, "symmetry": "A (∥ b)", "relative_intensity": 3, "raman_active": true, "kinetic_energy": "O 71%, Al 21%"}, {"frequency_cm-1": 488, "symmetry": "B (⊥ b)", "relative_intensity": 2, "raman_active": true, "kinetic_energy": "O 77%, Al 19%"}, {"frequency_cm-1": 503, "symmetry": "A (∥ b)", "relative_intensity": 0, "raman_active": true, "kinetic_energy": "O 72%, Al 20%", "motion": "bends AlO₄ groups"}, {"frequency_cm-1": 571, "symmetry": "A (∥ b)", "relative_intensity": 1, "raman_active": true, "kinetic_energy": "Al 65%, O 32%", "motion": "stretches Al–O symmetrically"}, {"frequency_cm-1": 685, "symmetry": "A (∥ b)", "relative_intensity": 15, "raman_active": true, "kinetic_energy": "O 69%, Al 30%", "motion": "stretches Al–O antisymmetrically"}, {"frequency_cm-1": 698, "symmetry": "B (⊥ b)", "relative_intensity": 15, "raman_active": true, "kinetic_energy": "O 74%, Al 25%", "motion": "stretches Al–O antisymmetrically"}, {"frequency_cm-1": 699, "symmetry": "B (⊥ b)", "relative_intensity": 63, "raman_active": true, "kinetic_energy": "O 75%, Al 24%", "motion": "stretches Al–O antisymmetrically"}, {"frequency_cm-1": 701, "symmetry": "A (∥ b)", "relative_intensity": 100, "raman_active": true, "kinetic_energy": "O 71%, Al 29%", "motion": "stretches Al–O antisymmetrically"}, {"frequency_cm-1": 733, "symmetry": "A (∥ b)", "relative_intensity": 35, "raman_active": true, "kinetic_energy": "O 68%, Al 31%", "motion": "stretches Al–O antisymmetrically"}, {"frequency_cm-1": 736, "symmetry": "B (⊥ b)", "relative_intensity": 31, "raman_active": true, "kinetic_energy": "O 77%, Al 22%", "motion": "stretches Al–O"}, {"frequency_cm-1": 739, "symmetry": "B (⊥ b)", "relative_intensity": 73, "raman_active": true, "kinetic_energy": "O 66%, Al 33%", "motion": "stretches Al–O antisymmetrically"}, {"frequency_cm-1": 751, "symmetry": "A (∥ b)", "relative_intensity": 0, "raman_active": true, "kinetic_energy": "O 60%, Al 39%", "motion": "stretches Al–O antisymmetrically"}, {"frequency_cm-1": 757, "symmetry": "B (⊥ b)", "relative_intensity": 37, "raman_active": true, "kinetic_energy": "O 74%, Al 25%", "motion": "stretches Al–O"}, {"frequency_cm-1": 763, "symmetry": "A (∥ b)", "relative_intensity": 25, "raman_active": true, "kinetic_energy": "O 85%", "motion": "stretches Al–O"}, {"frequency_cm-1": 790, "symmetry": "B (⊥ b)", "relative_intensity": 69, "raman_active": true, "kinetic_energy": "O 79%, Al 21%", "motion": "stretches Al–O"}, {"frequency_cm-1": 801, "symmetry": "A (∥ b)", "relative_intensity": 4, "raman_active": true, "kinetic_energy": "O 83%, Al 17%", "motion": "stretches Al–O"}, {"frequency_cm-1": 839, "symmetry": "A (∥ b)", "relative_intensity": 14, "raman_active": true, "kinetic_energy": "O 63%, Al 36%", "motion": "stretches Al–O antisymmetrically"}, {"frequency_cm-1": 859, "symmetry": "B (⊥ b)", "relative_intensity": 19, "raman_active": true, "kinetic_energy": "O 64%, Al 36%", "motion": "stretches Al–O antisymmetrically"}, {"frequency_cm-1": 944, "symmetry": "B (⊥ b)", "relative_intensity": 28, "raman_active": true, "kinetic_energy": "O 85%", "motion": "stretches Al–O antisymmetrically"}]}, "structure": {"cell": {"a": 17.215, "b": 5.626, "c": 7.559, "beta": 91.33}, "sites": [["Sr", "2a", 0, 0, 0], ["Sr", "2b", 0, 0.9401, 0.5], ["Sr", "4c", 0.1621, 0.5464, 0.9722], ["Sr", "4c", 0.1736, 0.5268, 0.4983], ["Sc", "4c", 0.1583, 0.0263, 0.2489], ["Al", "4c", 0.0153, 0.5007, 0.2283], ["Al", "4c", 0.1923, 0.0352, 0.7552], ["O", "2a", 0, 0.4846, 0], ["O", "4c", 0.0549, 0.2225, 0.2779], ["O", "4c", 0.0707, 0.6064, 0.6894], ["O", "4c", 0.0874, 0.7222, 0.2537], ["O", "4c", 0.1401, 0.03, 0.9535], ["O", "4c", 0.1616, 0.0296, 0.5303], ["O", "4c", 0.2383, 0.3012, 0.2278], ["O", "4c", 0.2472, 0.3006, 0.7664]], "relaxed_in": "r²SCAN", "starting_structure": "a guess, made by putting other elements into another crystal's structure, and relaxing or resizing it with learned potentials"}, "ground_state": {"method": "r²SCAN", "program": "dft", "energy_above_hull_meV_per_atom": 0, "magnetic_order": "none"}, "notes_on_the_results": {"notes": ["The second strongest line, at 701 cm⁻¹, is 100% as strong as the strongest, so a small error could make them change places.", "The Born charges, as means over directions and each element's atoms, are 2.46 for Sr, 3.74 for Sc, 2.65 for Al and −2.19 for O. A line's dipole needn't follow from the mean Born charges, since their principal values run from −2.99 to −1.65 for O."]}, "run_times": {"this_property": ["r²SCAN DFPT Γ-point phonons, permittivity and Born charges with their ground state (27 atoms, 24 k-points, further k-points of its own for the field's response): 82 s on 16 vCPUs (Intel Xeon)."]}}